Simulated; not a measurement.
{"material": "amorphous Si₇₇Al₂₃ oxynitride with 14% N", "family": "silicate, aluminate and oxynitride glasses", "design": {"Al": 23, "Mg": 0, "Sr": 0, "La": 0, "Y": 0, "Sc": 0, "Ta": 0, "Ti": 0, "nitrogen": 14}, "nominal_atomic_percent": {"Si": 27.88, "Al": 8.33, "O": 54.86, "N": 8.93}, "method": "One small cell of this glass, which a learned potential quenched from the melt. r²SCAN in the DFT code relaxed the atoms without spin, in a cell whose volume the potential had set, and HSE06 was run on the result. A gap lies between a cell's highest filled and lowest empty levels at Γ, so tail and defect states count. The formation energy is from the elements' crystals and O₂ and N₂ molecules, with no correction. The quench is many orders of magnitude faster than any real melt's, and the glass has no hydrogen or pores, so a deposited film may be denser or lighter. This composition may crystallise, unmix or lose nitrogen when it is really melted.", "check_against_measurements": "None of these values has been checked against measurements.", "atoms_in_the_cell": {"Al": 6, "N": 8, "O": 43, "Si": 23}, "shows_crystalline_order": false, "formation_energy_ev_per_atom": -2.566, "r2scan_gap_ev": 3.051, "hse06_gap_ev": 4.031, "relaxation": {"converged": true, "steps": 6, "energy_change_ev": -0.151, "largest_force_left_ev_per_angstrom": 0.053}, "structure_from_the_learned_potential": {"cubic_cell_side_angstrom": 10.312, "positions_angstrom": {"Al": [[0.19, 6.184, 4.399], [8.948, 5.344, 7.977], [6.39, 6.49, 6.196], [9.938, 0.133, 8.426], [1.579, 5.715, 7.085], [2.737, 0.053, 5.157]], "N": [[9.523, 6.081, 1.419], [8.804, 5.45, 4.116], [2.793, 1.269, 6.651], [2.178, 7.253, 1.801], [5.205, 0.176, 0.147], [6.582, 4.736, 5.658], [8.014, 4.569, 9.404], [3.997, 9.349, 8.116]], "O": [[10.111, 8.59, 0.829], [6.779, 6.489, 2.452], [4.211, 7.97, 0.07], [7.822, 6.721, 7.403], [7.054, 9.032, 6.628], [2.885, 9.937, 1.328], [6.366, 10.257, 4.402], [0.031, 3.697, 0.255], [0.596, 2.54, 5.686], [1.103, 9.953, 4.612], [2.885, 1.093, 9.395], [3.455, 4.78, 1.758], [5.991, 1.486, 2.437], [8.991, 4.074, 6.674], [0.42, 5.225, 8.508], [2.408, 4.178, 6.706], [3.364, 8.8, 5.65], [8.364, 2.677, 4.945], [6.463, 8.424, 9.071], [8.748, 9.165, 4.642], [5.569, 2.273, 5.154], [1.226, 9.915, 8.026], [2.558, 7.012, 7.55], [4.247, 6.215, 3.625], [0.059, 7.773, 3.344], [7.758, 10.206, 1.121], [6.41, 7.624, 4.646], [3.678, 2.318, 1.101], [7.998, 4.206, 1.772], [2.555, 4.144, 9.761], [6.165, 3.109, 7.838], [9.001, 8.964, 8.404], [9.879, 0.045, 2.56], [5.002, 7.047, 6.943], [9.879, 0.668, 10.102], [3.836, 0.734, 3.957], [1.611, 5.477, 3.666], [4.737, 8.372, 2.509], [9.132, 1.255, 7.248], [0.27, 6.244, 6.093], [0.986, 2.686, 8.236], [6.955, 2.197, 10.307], [5.199, 4.11, 10.085]], "Si": [[3.635, 0.821, 0.472], [3.698, 8.007, 7.018], [8.204, 5.651, 2.537], [1.834, 2.66, 6.779], [9.002, 4.599, 0.521], [2.849, 5.897, 2.749], [7.638, 8.333, 7.982], [3.76, 3.834, 0.503], [9.401, 10.079, 1.011], [1.038, 3.883, 9.32], [5.374, 1.129, 3.925], [6.519, 0.947, 0.959], [5.931, 3.325, 6.275], [6.609, 3.531, 9.448], [5.02, 9.067, 9.463], [10.156, 9.418, 3.838], [0.38, 7.358, 1.691], [2.707, 0.218, 8.023], [3.446, 8.401, 1.437], [7.206, 9.105, 5.046], [5.519, 7.16, 3.247], [8.172, 4.312, 5.155], [9.407, 2.422, 6.222]]}}, "structure_relaxed_by_dft": {"cubic_cell_side_angstrom": 10.312, "positions_angstrom": {"Al": [[0.186, 6.171, 4.455], [9.021, 5.392, 7.907], [6.369, 6.471, 6.2], [9.958, 0.103, 8.443], [1.589, 5.722, 7.09], [2.734, 0.062, 5.137]], "N": [[9.549, 6.066, 1.445], [8.823, 5.398, 4.109], [2.789, 1.273, 6.626], [2.194, 7.27, 1.833], [5.203, 0.183, 0.129], [6.567, 4.716, 5.641], [8.044, 4.598, 9.367], [3.988, 9.355, 8.096]], "O": [[10.117, 8.584, 0.844], [6.783, 6.456, 2.477], [4.2, 7.977, 0.049], [7.805, 6.737, 7.372], [7.031, 9.082, 6.644], [2.898, 9.948, 1.325], [6.339, 10.239, 4.382], [0.038, 3.696, 0.262], [0.569, 2.542, 5.686], [1.075, 9.95, 4.654], [2.887, 1.113, 9.389], [3.45, 4.796, 1.762], [5.999, 1.488, 2.426], [8.977, 4.077, 6.676], [0.45, 5.228, 8.525], [2.393, 4.189, 6.681], [3.397, 8.814, 5.596], [8.292, 2.636, 5.025], [6.463, 8.424, 9.081], [8.741, 9.168, 4.671], [5.531, 2.25, 5.159], [1.24, 9.918, 8.018], [2.523, 7.067, 7.475], [4.261, 6.217, 3.645], [0.051, 7.762, 3.372], [7.759, 10.206, 1.103], [6.417, 7.621, 4.657], [3.709, 2.324, 1.111], [7.993, 4.215, 1.732], [2.565, 4.117, 9.759], [6.159, 3.096, 7.833], [9.004, 8.925, 8.418], [9.861, 0.043, 2.575], [4.988, 7.047, 6.926], [9.894, 0.653, 10.118], [3.82, 0.749, 3.912], [1.634, 5.506, 3.735], [4.765, 8.364, 2.488], [9.111, 1.242, 7.292], [0.184, 6.198, 6.166], [0.98, 2.679, 8.221], [6.974, 2.21, 10.298], [5.211, 4.122, 10.084]], "Si": [[3.636, 0.837, 0.464], [3.696, 8.037, 6.978], [8.217, 5.636, 2.534], [1.836, 2.667, 6.759], [9.02, 4.608, 0.5], [2.855, 5.908, 2.779], [7.625, 8.349, 7.97], [3.767, 3.837, 0.509], [9.406, 10.076, 1.023], [1.043, 3.86, 9.318], [5.356, 1.116, 3.892], [6.519, 0.94, 0.936], [5.986, 3.272, 6.26], [6.626, 3.556, 9.451], [5.011, 9.074, 9.437], [10.145, 9.42, 3.86], [0.395, 7.369, 1.717], [2.713, 0.24, 8.018], [3.46, 8.413, 1.422], [7.189, 9.116, 5.061], [5.522, 7.157, 3.247], [8.167, 4.291, 5.167], [9.397, 2.402, 6.269]]}}, "run_times": ["a learned potential's quench at 7 K/ps in LAMMPS, 4 melts to a run, 4 runs (398 to 403 atoms): 3,475 to 3,708 s each on 4 vCPUs (AMD EPYC).", "a learned potential's quench of 6 small cells in LAMMPS (80 atoms): 283 s on 4 vCPUs (AMD EPYC).", "r²SCAN relaxation, 6 runs (80 atoms): 30 to 37 s each on 16 vCPUs (AMD EPYC, Intel Xeon).", "r²SCAN single point, 6 runs (80 atoms): 8 to 15 s each on 16 vCPUs (AMD EPYC, Intel Xeon).", "HSE06 single point, 6 runs (80 atoms): 18 to 23 s each on 16 vCPUs (AMD EPYC, Intel Xeon)."]}